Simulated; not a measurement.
{"series": "Ordered monolayers: R–PO(OH)₂ → RPO₃H* + ½ H₂; bare Ir(111); 5.24 molecules per nm²", "what_changes": "the tail", "about": "These values are gathered from the members' own records, and the series may have further members that aren't given here. A pair of members is compared in the methods that have both. The methods disagree on it if two put it in opposite orders, each by more than any stated margin, and it's otherwise too close to tell if one is within that margin. Signs are counted likewise. A percentage is null where the mean size is within the margin. Agreement between methods doesn't show that they're right.", "quantities": [{"quantity": "the energy of the equation, per molecule, in eV"}, {"quantity": "the change of work function, in eV", "methods_and_checks": ["Plane-wave PAW DFT in VASP 6.6.1, at 0 K with no vibrations. rev-vdW-DF2 relaxed the structures, and r²SCAN+rVV10, optB88-vdW and BEEF-vdW are single points on those. These calculations missed our marks against measured monolayers, as their changes of work function are off by 69 to 87%, mostly too negative, and their energies are unchecked. A second, harder search of 55 random layers found a packing over 0.1 eV lower for 3 of them, by up to 0.3 eV (16%). It moved their changes of work function, which depend strongly on the packing, by about 0.14 eV (12%) on average, and by up to 1.6 eV."], "members": [{"member": "R = ethyl", "rev-vdW-DF2": -2.82, "r²SCAN+rVV10": -2.79, "optB88-vdW": -2.76, "BEEF-vdW": -2.63}, {"member": "R = phenyl", "rev-vdW-DF2": -3.18, "r²SCAN+rVV10": -3.19, "optB88-vdW": -3.13, "BEEF-vdW": -3.0}, {"member": "R = benzyl", "rev-vdW-DF2": -2.31, "r²SCAN+rVV10": -2.26, "optB88-vdW": -2.26, "BEEF-vdW": -2.14}, {"member": "R = octyl", "rev-vdW-DF2": -2.76, "r²SCAN+rVV10": -2.72, "optB88-vdW": -2.7, "BEEF-vdW": -2.56}, {"member": "R = 11-aminoundecyl", "rev-vdW-DF2": -3.54, "r²SCAN+rVV10": -3.53, "optB88-vdW": -3.48, "BEEF-vdW": -3.32}, {"member": "R = 11-hydroxyundecyl", "rev-vdW-DF2": -2.24, "r²SCAN+rVV10": -2.21, "optB88-vdW": -2.18, "BEEF-vdW": -2.03}, {"member": "R = undec-10-enyl", "rev-vdW-DF2": -2.35, "r²SCAN+rVV10": -2.29, "optB88-vdW": -2.29, "BEEF-vdW": -2.15}, {"member": "R = undecyl", "rev-vdW-DF2": -2.66, "r²SCAN+rVV10": -2.62, "optB88-vdW": -2.6, "BEEF-vdW": -2.46}, {"member": "R = biphenyl-4-yl", "rev-vdW-DF2": -3.28, "r²SCAN+rVV10": -3.29, "optB88-vdW": -3.23, "BEEF-vdW": -3.1}, {"member": "R = dodecyl", "rev-vdW-DF2": -2.73, "r²SCAN+rVV10": -2.68, "optB88-vdW": -2.67, "BEEF-vdW": -2.53}, {"member": "R = octadecyl", "rev-vdW-DF2": -2.73, "r²SCAN+rVV10": -2.69, "optB88-vdW": -2.66, "BEEF-vdW": -2.54}], "agreement": {"margin": 0.3, "all methods": {"on_each_member's_sign": {"agree": 11, "disagree": 0}, "on_each_pair's_order": {"agree": 40, "disagree": 0, "too_close_to_tell": 15}}, "r²SCAN+rVV10 against rev-vdW-DF2": {"on_each_member's_sign": {"agree": 11, "disagree": 0}, "on_each_pair's_order": {"agree": 40, "disagree": 0, "too_close_to_tell": 15}, "mean_difference": 0.03, "mean_absolute_difference_as_percent_of_the_mean_size": 1.2, "mean_absolute_difference_in_changes_between_members_as_percent_of_their_mean_size": 5.6}, "optB88-vdW against rev-vdW-DF2": {"on_each_member's_sign": {"agree": 11, "disagree": 0}, "on_each_pair's_order": {"agree": 40, "disagree": 0, "too_close_to_tell": 15}, "mean_difference": 0.0582, "mean_absolute_difference_as_percent_of_the_mean_size": 2.1, "mean_absolute_difference_in_changes_between_members_as_percent_of_their_mean_size": 1.3}, "BEEF-vdW against rev-vdW-DF2": {"on_each_member's_sign": {"agree": 11, "disagree": 0}, "on_each_pair's_order": {"agree": 40, "disagree": 0, "too_close_to_tell": 15}, "mean_difference": 0.195, "mean_absolute_difference_as_percent_of_the_mean_size": 7.0, "mean_absolute_difference_in_changes_between_members_as_percent_of_their_mean_size": 3.5}}}]}